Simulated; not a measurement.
{"material": "Pbca HfO₂(010) on Fm-3m SrO(100)", "family": "junctions of semiconductors and insulators", "design": {"substrate": "SrO", "film": "HfO2 Pbca", "fit": 1}, "method": "One abrupt interface between two stoichiometric slabs in vacuum, at 0 K, with the film strained to the substrate. Indices are on the axes of each space group's standard setting. Each crystal was relaxed beforehand in r²SCAN+rVV10 in VASP. The learned potential PET-MAD ranked its faces and endings, and with D3 chose the arrangement, and but for magnetic metals and some other magnets set the film's thinning and inner displacements and each slab's far face, which DFT holds as they are. r²SCAN+rVV10 in our DFT code (PAW, 480 eV, dipole correction) relaxed up to 6 Å on each side of the interface, and the same atoms of each slab alone, for up to three pairs of endings. The values are those of the pair with the highest work of separation less the cost of its two cuts, which is the potential's less what the bare slabs gain in DFT. Band edges are those of the unstrained bulk crystals in HSE06, plus any spin–orbit shift from r²SCAN in VASP, lined up by the atoms' potentials in each slab's middle, and followed to the interface along any field there.", "check_against_measurements": {"summary": "The valence offsets were compared with published measurements on 103 pairs, whatever face was measured, and the conduction offsets on 40, many of them derived from measured gaps. They were 0.91 and 0.93 eV off (root mean square). Half of the valence offsets were within 0.38 eV, but 19 missed by over 1 eV, and the worst by 3.9 eV. Sorted afterwards, those with a face that is said to be made neutral by a partly filled plane, or with a warning of a field, did no better than predicting no change, and those with a gap of over 6 eV were about 1.2 eV off. The work and the dipole are unchecked. About a fifth of the library was added after this comparison: most of its magnets, ordered alloys and semimetals, every crystal of over 24 atoms, and those with Pr, Nd or a noble gas.", "properties": {"valence offset": {"bar": "missed, with a mean error in a change of 0.92 eV, against a bar of 0.35 and 1.76 for predicting no change", "least_change_taken_as_resolved": "0.95 eV"}, "conduction offset": {"bar": "missed, with a mean error in a change of 0.70 eV, against a bar of 0.35 and 1.42 for predicting no change", "least_change_taken_as_resolved": "0.95 eV"}}}, "known_limit": "Our DFT code often warns that a k-mesh, which is shifted off Γ, lacks the crystal's symmetry. For 107 bulk crystals with that warning, the HSE06 gaps were within 0.1 eV of VASP's. Its effect on the slabs is untested.", "warnings": ["Nothing tests how far the two crystals would react in time, or whether this interface could be grown. Other faces, endings or oxygen contents can give very different values."], "substrate": {"formula": "SrO", "space_group": "Fm-3m", "lattice_lengths_A": [5.149, 5.149, 5.149], "face": "(100)", "cells_in_the_ending": 1, "outer_planes_before_relaxing": "SrO, SrO at 2.6 Å", "on_the_relaxed_bare_face": "each element's outermost atom lies at a depth of 0.0 Å for Sr and 0.1 Å for O", "hse06_gap_eV": 4.77, "r2scan_rvv10_gap_without_spin_orbit_coupling_eV": 3.75, "spin_orbit_coupling_included": true, "bare_ionisation_energy_eV": 4.81, "bare_electron_affinity_eV": 0.04}, "film": {"formula": "HfO2", "space_group": "Pbca", "lattice_lengths_A": [5.037, 9.968, 5.214], "face": "(010)", "cells_in_the_ending": 1, "outer_planes_before_relaxing": "O₂, Hf₂ at 0.9 Å, O₂ at 1.8 Å, O₂ at 2.3 Å", "on_the_relaxed_bare_face": "each element's outermost atom lies at a depth of 0.0 Å for O and 1.0 Å for Hf", "note": "The lattice lengths are the unstrained crystal's, and the bare levels the strained film's.", "hse06_gap_eV": 6.01, "r2scan_rvv10_gap_without_spin_orbit_coupling_eV": 4.88, "spin_orbit_coupling_included": true, "bare_ionisation_energy_eV": 8.8, "bare_electron_affinity_eV": 2.79}, "fit": "1 cell of HfO₂(010) on 2 of SrO(100), with [001] along [001], in 26.5 Å² and 76 atoms; the film is strained by +2.2% and −1.2% in the plane and −0.2% along its normal", "values": {"valence_offset_eV": -0.63, "conduction_offset_eV": 0.61, "work_of_separation_J_per_m2": 1.57, "shortest_distance_across_A": 2.01, "interface_dipole_eV": 3.36, "alignment": "straddling (type I), with the lower conduction edge in SrO and the higher valence edge in SrO"}, "standard_errors": {}, "definitions": {"valence_offset_eV": "The film's valence edge less the substrate's.", "conduction_offset_eV": "The film's conduction edge less the substrate's.", "work_of_separation_J_per_m2": "The energy to part the interface into two relaxed slabs, with the film still strained.", "shortest_distance_across_A": "The shortest distance between an atom of the substrate and one of the film.", "interface_dipole_eV": "How far joining raises the film's levels against the substrate's, from where a common vacuum level puts them."}, "search": ["the learned potential PET-MAD, with D3's dispersion, relaxed 32 placings, and has a work of separation of 1.63 J/m² for this one", "SrO ends, before relaxing and in one cell of its face, in SrO, SrO at 2.6 Å", "HfO₂ ends, before relaxing and in one cell of its face, in O₂, Hf₂ at 0.9 Å, O₂ at 1.8 Å, O₂ at 2.3 Å"], "other_endings": [], "bonding": "shortest distance across 2.01 Å (Hf–O, the film's atom first); contacts within 1.17 times their covalent radii and 0.7 Å of both atoms' shortest: Hf–O 3.8 per nm² at 2.01 Å, O–Sr 15.1 per nm² at 2.40–2.74 Å", "structure": {"cell_A": [[3.641, 3.641, 0.0], [-3.641, 3.641, 0.0], [0.0, 0.0, 50.4]], "symbols": "Sr O Sr O Sr O Sr O Sr O Sr O Sr O Sr O Sr O Sr O Sr O Sr O Sr O Sr O O O Hf Hf O O O O Hf Hf O O O O Hf Hf O O O O Hf Hf O O O O Hf Hf O O O O Hf Hf O O O O Hf Hf O O O O Hf Hf O O", "substrate_atoms": 28, "positions_from_the_learned_potential_A": [[3.64, 3.64, 6.86], [-1.82, 5.46, 6.93], [1.82, 1.82, 9.41], [3.64, 3.64, 9.41], [0.0, 0.0, 11.99], [1.82, 1.82, 11.99], [1.82, 1.82, 14.56], [0.0, 0.0, 14.56], [0.0, 0.0, 17.14], [-1.82, 5.46, 17.14], [-1.8, 5.47, 19.74], [0.03, 0.04, 19.71], [0.01, 0.04, 22.56], [-1.63, 5.55, 22.04], [-0.0, 3.64, 6.86], [1.82, 5.46, 6.93], [-1.82, 1.82, 9.41], [-0.0, 3.64, 9.41], [0.0, 3.64, 11.99], [1.82, 5.46, 11.99], [1.82, 5.46, 14.56], [0.0, 3.64, 14.56], [0.0, 3.64, 17.14], [-1.82, 1.82, 17.14], [1.8, 5.45, 19.62], [-0.02, 3.6, 19.69], [-0.1, 3.56, 22.42], [1.53, 4.95, 23.26], [1.88, 4.13, 43.54], [-0.55, 5.34, 43.54], [0.22, 3.84, 42.51], [-0.26, 7.0, 42.51], [-1.87, 3.49, 41.72], [0.08, 1.81, 41.72], [0.08, 5.34, 41.09], [1.88, 3.5, 41.09], [-1.93, 5.19, 40.26], [-1.61, 1.87, 40.26], [0.03, 0.83, 39.32], [-0.89, 3.55, 39.32], [0.96, 5.35, 38.51], [1.86, 2.62, 38.51], [0.19, 3.64, 37.57], [-0.06, 7.03, 37.57], [-0.01, 1.68, 36.66], [-1.74, 3.59, 36.66], [1.92, 3.57, 36.19], [0.01, 5.3, 36.19], [-1.93, 5.25, 35.28], [-1.67, 1.86, 35.28], [-2.7, 3.54, 34.34], [0.04, 2.63, 34.34], [1.86, 4.45, 33.54], [-0.88, 5.36, 33.54], [0.15, 3.68, 32.6], [-0.1, 7.07, 32.6], [-1.81, 3.48, 31.69], [0.09, 1.75, 31.69], [0.08, 5.4, 31.22], [1.82, 3.5, 31.22], [-1.88, 5.21, 30.31], [-1.63, 1.82, 30.31], [0.04, 0.8, 29.37], [-0.86, 3.53, 29.35], [0.92, 5.35, 28.57], [1.86, 2.63, 28.54], [0.2, 3.66, 27.61], [-0.07, 7.02, 27.63], [0.02, 1.69, 26.77], [-1.76, 3.53, 26.76], [1.94, 3.58, 26.15], [0.03, 5.32, 26.14], [-1.97, 5.2, 25.51], [-1.62, 1.9, 25.13], [-1.85, 3.69, 24.23], [0.19, 2.04, 24.28]], "relaxed_positions_A": [[3.64, 3.64, 6.86], [-1.82, 5.46, 6.93], [1.82, 1.82, 9.41], [3.64, 3.64, 9.41], [0.0, 0.0, 11.99], [1.82, 1.82, 11.99], [1.82, 1.82, 14.56], [0.0, 0.0, 14.56], [0.0, 0.0, 17.14], [-1.82, 5.46, 17.14], [-1.81, 5.47, 19.74], [0.02, 0.03, 19.74], [-0.0, 0.04, 22.51], [-1.63, 5.55, 22.06], [-0.0, 3.64, 6.86], [1.82, 5.46, 6.93], [-1.82, 1.82, 9.41], [-0.0, 3.64, 9.41], [0.0, 3.64, 11.99], [1.82, 5.46, 11.99], [1.82, 5.46, 14.56], [0.0, 3.64, 14.56], [0.0, 3.64, 17.14], [-1.82, 1.82, 17.14], [1.8, 5.44, 19.62], [-0.03, 3.6, 19.7], [-0.11, 3.58, 22.42], [1.56, 4.94, 23.24], [1.89, 4.13, 43.52], [-0.53, 5.34, 43.52], [0.23, 3.84, 42.49], [-0.25, 7.0, 42.49], [-1.86, 3.49, 41.7], [0.1, 1.81, 41.7], [0.09, 5.34, 41.07], [1.89, 3.5, 41.07], [-1.92, 5.19, 40.24], [-1.59, 1.87, 40.24], [0.04, 0.83, 39.29], [-0.88, 3.55, 39.29], [0.98, 5.35, 38.49], [1.88, 2.62, 38.49], [0.21, 3.64, 37.55], [-0.05, 7.03, 37.55], [0.01, 1.68, 36.64], [-1.73, 3.59, 36.64], [1.93, 3.57, 36.17], [0.02, 5.3, 36.17], [-1.91, 5.25, 35.26], [-1.65, 1.86, 35.26], [-2.68, 3.54, 34.32], [0.05, 2.63, 34.32], [1.87, 4.45, 33.52], [-0.86, 5.36, 33.51], [0.16, 3.68, 32.58], [-0.09, 7.07, 32.58], [-1.8, 3.48, 31.66], [0.11, 1.75, 31.66], [0.09, 5.4, 31.2], [1.83, 3.5, 31.2], [-1.87, 5.21, 30.29], [-1.61, 1.82, 30.29], [0.06, 0.78, 29.37], [-0.84, 3.52, 29.35], [0.95, 5.35, 28.55], [1.88, 2.62, 28.53], [0.21, 3.67, 27.59], [-0.06, 7.02, 27.61], [0.03, 1.69, 26.78], [-1.75, 3.54, 26.76], [1.95, 3.59, 26.15], [0.04, 5.32, 26.13], [-1.97, 5.21, 25.5], [-1.62, 1.9, 25.11], [-1.93, 3.69, 24.23], [0.19, 2.12, 24.3]], "largest_force_eV_per_A": 0.073}, "run_times": ["structure search with the learned potential PET-MAD and D3 (76 atoms): 130 s on 16 vCPUs (AMD EPYC).", "r²SCAN+rVV10 potentials and edges of a bulk crystal in our DFT code, 2 runs (2 to 24 atoms): 6 to 12 s each on 16 vCPUs (Intel Xeon).", "HSE06 band edges of a bulk crystal in our DFT code (2 atoms): 6 s on 16 vCPUs (Intel Xeon).", "HSE06 band edges of a bulk crystal in our DFT code (24 atoms): 25 s on 60 vCPUs (AMD EPYC).", "r²SCAN+rVV10 relaxation of a slab in our DFT code, 3 runs (28 to 76 atoms): 22 to 163 s each on 16 vCPUs (AMD EPYC).", "r²SCAN+rVV10 single point of a slab in our DFT code, 3 runs (28 to 76 atoms): 11 to 112 s each on 16 vCPUs (AMD EPYC, Intel Xeon)."]}